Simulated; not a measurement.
{"formula": "Rb5Te3", "space_group": "I4/m", "property": "band gap", "method": {"name": "HSE06, without phonons or spin–orbit coupling, but for the values that name the coupling", "program": "dft", "known_error": "In our tests on 150 semiconductors to which it gave 1 to 4 eV, HSE06 missed the measured gap by 0.3 eV on average, and was up to about 1 eV too narrow in ionic ones."}, "notes": ["The change that spin–orbit coupling makes to the gap is from HSE06 made self-consistent with it.", "In our tests on 16 gaps under 4 eV, HSE06 with the coupling was 0.2 eV narrower than measured on average, and it can be 1 eV narrower in an ionic crystal.", "Coordinates of k are in the reciprocal axes of the conventional cell."], "values": {"band_gap_eV": 1.05, "gap_type": "indirect", "valence_top_at": "zone-boundary point k = (1, 0, 0)", "conduction_bottom_at": "zone-boundary point k = (0.5, 0, 0.5)", "least_direct_gap_eV": 1.18, "least_direct_gap_at": "zone-boundary point k = (0.5, 0.5, 0.5)", "band_gap_with_spin_orbit_eV": 0.92, "least_direct_gap_with_spin_orbit_eV": 1.05}, "structure": {"cell": {"a": 14.204, "c": 6.62}, "sites": [["Rb", "4d", 0, 0.5, 0.25], ["Rb", "8h", 0.0879, 0.2182, 0], ["Rb", "8h", 0.2744, 0.4089, 0], ["Te", "4e", 0, 0, 0.2877], ["Te", "8h", 0.156, 0.6564, 0]], "relaxed_in": "r²SCAN+rVV10", "starting_structure": "a guess, made by putting other elements into another crystal's structure, and relaxing or resizing it with learned potentials"}, "ground_state": {"method": "r²SCAN+rVV10", "program": "dft", "energy_above_hull_meV_per_atom": 0, "band_gap_eV": 0.55, "band_gap_with_spin_orbit_eV": 0.44, "magnetic_order": "none"}, "run_times": {"this_property": ["HSE06 single point with band energies, 2 runs (16 atoms): 28 s (24 k-points, bands at 1 k-point) and 30 s (3×3×3 k-mesh, bands at 4 k-points) on 32 vCPUs (Intel Xeon).", "HSE06+SOC single point with band energies (16 atoms, 3×3×3 k-mesh, bands at 4 k-points): 7.3 min on 32 vCPUs (Intel Xeon).", "Together these used 4.4 vCPU-hours."]}}